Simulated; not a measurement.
{"property": "nucleation of a metal on a surface: a small cluster, flat against heaped", "metal": "Al", "atoms": 4, "substrate": "Al(111)", "series": ["Al clusters on Al(111), by the number of atoms", "Clusters of 4 atoms on Al(111), by the metal", "Clusters of 4 Al atoms, by the substrate"], "slab": "The slab was cut from the bulk crystal, and its lowest 32 atoms are held. Its cell has 64 atoms.", "method": "Plane-wave PAW DFT, with a dipole correction, a 3×3 k-mesh and 0.15 eV of Gaussian smearing, from which the energies are extrapolated to none. r²SCAN+rVV10 (cutoff 450 eV) chose the structures. RPBE (420 eV) and PBEsol (420 eV) relaxed those again wherever they give a value, with no wider search. Each of these has its own lattice constant. In the DFT code each final energy had a search for lower electronic states with collinear spins, which doesn't try every magnetic order. There is no spin–orbit, zero-point or thermal term, and no vibrations were calculated. The free atom is in each method's lowest state, which needn't be the real atom's.", "search": "The learned potentials PET-MAD-S v1.6.0 and PET-OMat-S v1.0.0 (with D3) relaxed 200 random, grown and altered starts, and any that split or came within 4.3 Å of its periodic image was dropped. r²SCAN+rVV10 at 450 eV on a 2×2 k-mesh shifted off Γ began to relax 15 of their low structures, and went on with 7, of which 3 had the full settings. A potential also chose some of the relaxations' steps, but every structure here ends on DFT's own forces (at most 0.06 eV/Å, or 0.08 in the other relaxed methods).", "definitions": "A cluster is heaped if an atom sits on top of others, or stands over 1.2 Å above one and clearly further from the slab, so an upright one counts. Any other is called flat, and can be tilted, puckered or even three-dimensional. Either may be a saddle. One under which a bond of the slab has parted counts apart, as reacted. Reactions, alloying and defects weren't searched for. But for their difference, the energies are of the lower of flat and heaped, and a positive binding is a gain.", "known_errors": "This method missed our own marks against measurements. In r²SCAN+rVV10, dimers' binding on metals had a median error of 47% (0.09 eV; always guessing the measured median gives 34%), too strong in 6 of 14, with the right sign in 10 of 11 changes over 0.1 eV. Lone atoms' binding, nearly all on metals, had a median error of 26% (0.53 eV; always guessing the measured median gives 15%), too strong in 21 of 26, with the right sign in 48 of 62 changes over 0.1 eV. Whether the flat cluster of six is the lower gave the observed wetting in 50 of 59 pairs, and wrongly said 'wets' in 9 and 'does not wet' in 0, while guessing that metals alone are wetted gets 50. No nitride, silica or passivated face was among these. A search of twice the effort from another seed, on 25 random pairs of this sort, ended over 0.1 eV lower for 8 of 129 structures and as much higher for 1 (by at most 1.2 eV, or 11% of that one's binding against free atoms). It found 6 forms that the first hadn't, and missed 3. With a denser mesh (and a metal one layer thicker) or a wider sheet, the binding per atom of 12 clusters of four against free atoms moved by at most 0.09 eV (2%). Heaped less flat moved by at most 0.11 eV (10% of its mean size), but for one case whose new search missed the lowest heap, by 2.0 eV.", "energies_eV": {"heaped less flat, for the whole cluster (positive if flat is lower)": {"r²SCAN+rVV10": 0.51, "RPBE": 0.38, "PBEsol": 0.54}, "binding per atom, against lone adatoms": {"r²SCAN+rVV10": 0.43, "RPBE": 0.37, "PBEsol": 0.42}, "binding of the last atom, against a lone adatom": {"r²SCAN+rVV10": 0.62, "RPBE": 0.54, "PBEsol": 0.62}, "energy per atom over the bulk metal": {"r²SCAN+rVV10": 0.44, "RPBE": 0.34, "PBEsol": 0.42}, "binding per atom, against free atoms": {"r²SCAN+rVV10": 3.29, "RPBE": 2.82, "PBEsol": 3.39}, "binding against two clusters, of 2 and 2 atoms": {"r²SCAN+rVV10": 0.89, "RPBE": 0.78, "PBEsol": 0.85}}, "agreement_on_the_sign": {"heaped less flat, for the whole cluster (positive if flat is lower)": "all 3 methods agree", "binding per atom, against lone adatoms": "all 3 methods agree"}, "structures_in_r²SCAN+rVV10": {"surface_cell_ang": [[11.28, 0.0], [5.64, 9.77]], "flat": {"shape": "planar", "raised_atoms": 0, "distances_between_neighbours_ang": [2.68, 2.68, 2.69, 2.69, 2.79], "each_atom's_nearest_in_the_slab_ang": ["Al 2.69, Al 2.73, Al 2.78", "Al 2.73, Al 2.74, Al 2.74", "Al 2.69, Al 2.73, Al 2.78", "Al 2.67, Al 2.74, Al 2.74"], "heights_over_the_clean_slab's_highest_atom_but_H_ang": [2.13, 2.14, 2.13, 2.15], "largest_move_of_a_slab_atom_but_H_ang": 0.15, "atoms'_Hirshfeld_moments_muB": [0.0, 0.0, 0.0, 0.0], "moment_of_the_cell_muB": 0.0, "work_function_eV": 4.22, "binding_within_the_cluster_lifted_off_and_frozen_eV": 6.39, "binding_of_that_frozen_cluster_to_the_slab_eV": 6.79, "distance_to_its_periodic_image_ang": 7.7, "atoms_from_its_middle_ang": ["Al -0.70 -1.21 -0.01", "Al -1.99 1.15 0.01", "Al 0.69 1.21 -0.01", "Al 1.99 -1.15 0.01"], "nearest_slab_atoms_ang": ["Al 3.52 -2.04 -2.00", "Al -2.17 -2.06 -2.10", "Al 0.70 2.91 -2.10", "Al -0.69 0.39 -2.28", "Al 0.67 -2.10 -2.20", "Al 2.15 0.46 -2.20", "Al -2.14 2.89 -2.10", "Al -3.58 0.41 -2.10"]}, "heaped": {"shape": "three-dimensional", "raised_atoms": 1, "distances_between_neighbours_ang": [2.62, 2.62, 2.62, 2.8, 2.8, 2.8], "each_atom's_nearest_in_the_slab_ang": ["Al 2.64, Al 2.74, Al 2.74", "Al 2.64, Al 2.74, Al 2.74", "Al 2.64, Al 2.74, Al 2.74", "Al 4.57"], "heights_over_the_clean_slab's_highest_atom_but_H_ang": [2.11, 2.11, 2.11, 4.17], "largest_move_of_a_slab_atom_but_H_ang": 0.1, "atoms'_Hirshfeld_moments_muB": [0.0, 0.0, 0.0, 0.0], "moment_of_the_cell_muB": 0.0, "work_function_eV": 4.38, "binding_within_the_cluster_lifted_off_and_frozen_eV": 6.23, "binding_of_that_frozen_cluster_to_the_slab_eV": 6.44, "distance_to_its_periodic_image_ang": 8.5, "atoms_from_its_middle_ang": ["Al -1.40 -0.81 -0.52", "Al 0.00 1.62 -0.52", "Al 1.40 -0.81 -0.52", "Al 0.00 0.00 1.55"], "nearest_slab_atoms_ang": ["Al 2.87 -1.66 -2.53", "Al 0.00 3.31 -2.53", "Al -2.87 -1.66 -2.53", "Al 0.00 -1.69 -2.69", "Al -1.47 0.85 -2.69", "Al 1.47 0.85 -2.69"]}}, "lone_adatom": {"binding_against_the_free_atom_eV": {"r²SCAN+rVV10": 2.87, "RPBE": 2.45, "PBEsol": 2.97}, "in_r²SCAN+rVV10": {"each_atom's_nearest_in_the_slab_ang": ["Al 2.64, Al 2.64, Al 2.64"], "heights_over_the_clean_slab's_highest_atom_but_H_ang": [1.97], "largest_move_of_a_slab_atom_but_H_ang": 0.1, "atoms'_Hirshfeld_moments_muB": [0.0], "moment_of_the_cell_muB": 0.0, "work_function_eV": 4.2}}, "free_atom's_unpaired_electrons": {"r²SCAN+rVV10": 1.0, "RPBE": 1.0, "PBEsol": 1.0}, "bulk_metal_cohesive_energy_eV": {"r²SCAN+rVV10": 3.74, "RPBE": 3.16, "PBEsol": 3.81}, "clean_slab_in_r²SCAN+rVV10": {"work_function_eV": 4.14}, "other_runs": "Those of the lone adatom, the clean slab and the other references are in this pair's record of two atoms, and each smaller cluster's in its own.", "run_times": ["search for a cluster's structures on the learned potential PET-MAD-S v1.6.0 (68 atoms): 278 s on 8 vCPUs (Intel Xeon).", "search for a cluster's structures on the learned potential PET-OMat-S v1.0.0 (68 atoms): 137 s on 8 vCPUs (Intel Xeon).", "r²SCAN+rVV10 points of a first look at a cluster (first steps chosen on PET-MAD-S v1.6.0, corrected to them), in the DFT code, 9 runs (68 atoms): 32 to 87 s each on 8 vCPUs (AMD EPYC, AMD EPYC 9755, Intel Xeon).", "r²SCAN+rVV10 points of a first look at a cluster (first steps chosen on PET-OMat-S v1.0.0, corrected to them), in the DFT code, 6 runs (68 atoms): 30 to 66 s each on 8 vCPUs (AMD EPYC, AMD EPYC 9755, Intel Xeon).", "r²SCAN+rVV10 points that relax a cluster (first steps chosen on PET-OMat-S v1.0.0, corrected to them), in the DFT code (68 atoms): 42 s on 8 vCPUs (Intel Xeon).", "r²SCAN+rVV10 points that relax a cluster, with the search for lower states (first steps chosen on PET-MAD-S v1.6.0, corrected to them), in the DFT code, 2 runs (68 atoms): 113 to 347 s each on 16 vCPUs (AMD EPYC, Intel Xeon).", "r²SCAN+rVV10 points that relax a cluster, with the search for lower states (first steps chosen on PET-OMat-S v1.0.0, corrected to them), in the DFT code (68 atoms): 243 s on 16 vCPUs (Intel Xeon).", "RPBE points that relax a cluster, with the search for lower states (first steps chosen on PET-MAD-S v1.6.0, corrected to them), in the DFT code, 2 runs (68 atoms): 88 to 104 s each on 16 vCPUs (AMD EPYC).", "PBEsol points that relax a cluster, with the search for lower states (first steps chosen on PET-MAD-S v1.6.0, corrected to them), in the DFT code, 2 runs (68 atoms): 102 to 157 s each on 16 vCPUs (AMD EPYC, Intel Xeon).", "r²SCAN+rVV10 single points of a cluster lifted off its slab, with the search for lower states, in the DFT code, 2 runs (4 atoms): 71 to 155 s each on 8 vCPUs (AMD EPYC)."]}